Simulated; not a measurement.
{"material": "One layer of SnS₂ on one polar layer of CuBiP₂S₆, in both of its polarities", "series": ["One layer of a semiconductor on one of CuBiP₂S₆: the semiconductor, and with it the polar layer's strain changes", "One layer of SnS₂ on one polar layer: the polar layer, and with it that layer's strain changes"], "method": "Plane-wave PAW DFT in VASP, with static nuclei and a dipole correction, for a free-standing stack. It's relaxed in r²SCAN+rVV10 at 600 eV and 6×6 k-points, and again in each of rev-vdW-DF2 and optB86b-vdW, on that method's own lattice. The cell has √3×√3 of the semiconductor, on its own lattice, over 1×1 of the polar layer, which is strained to fit it. Their lattices are 30° apart. HSE06-D3(BJ) gives single points on the r²SCAN+rVV10 structures, at 450 eV and 3×3 k-points. Levels are generalised Kohn–Sham ones, on the mesh and the lines of symmetry, or for HSE06 on its mesh and at the main method's edges and valleys. Spin–orbit coupling is left out unless it's named, and starts with spin were tried in r²SCAN+rVV10. Each layer's type of structure is assumed, and it may never have been made in that form. In each polarity, every registry in which the layers share a threefold axis was roughly relaxed in rev-vdW-DF2, with the semiconductor as it is and turned by 60°, and all methods take the lowest. No lower symmetry was tried. The FFT grids are set by hand, so that compared runs share them, and VASP warns wherever one is under its accurate size.", "definitions": "The binding energy is against the layers alone on the same lattice, per area of one interface, and a spacing is between the facing planes of atoms. The potential's step is the electrostatic potential in the vacuum above less that below, and so is positive where the dipole points up. An electron's vacuum level is that much higher below than above. The polarisation is the dipole per area, which is ε₀ times the step. The moved electrons are those that cross the middle of a gap as the layers are put together. A layer's edge is its highest filled or lowest empty state that lies mostly on its atoms, and is null if under 70% of that state does, if it may be a nearly free state, if the filled and empty bands cross, or if none was among the calculated bands.", "known_errors": ["These junctions weren't checked against measurements. The polar layer's strain moves its band edges, and a real junction would have a moiré in its place.", "These methods' gaps, HSE06's included, are usually under a free layer's quasiparticle gap, so they can close the gap, and move charge across it, where a real junction wouldn't.", "That coupling would move an edge on those atoms by tenths of an eV, and usually narrow the gap."], "doubts": ["HSE06-D3(BJ)'s energy between the polarities is probably too large. In the first four junctions with Cu it was about twice r²SCAN+rVV10's, and nearly all from D3's pairwise term."], "layers_from_the_bottom": [{"layer": "CuBiP₂S₆", "structure": "of CuInP₂S₆'s type", "r²SCAN+rVV10": {"own_lattice_constant_A": 6.25, "strain_percent": 1.29, "size_of_its_own_step_V": 0.279}}, {"layer": "SnS₂", "structure": "octahedral (T)", "r²SCAN+rVV10": {"own_lattice_constant_A": 3.655, "strain_percent": 0.0, "size_of_its_own_step_V": 0.0}}], "polarities": {"its dipole towards the semiconductor, which lies on its side with the Cu": {"binding_energy_meV_per_A2": {"r²SCAN+rVV10": 16.33}, "spacing_A": {"r²SCAN+rVV10": 3.1, "rev-vdW-DF2": 3.02, "optB86b-vdW": 3.03}, "potential's_step_V": {"r²SCAN+rVV10": 0.295, "rev-vdW-DF2": 0.228, "optB86b-vdW": 0.228, "HSE06-D3(BJ)": 0.325}, "electrons_moved_up_to_the_semiconductor_1e12_per_cm2": {"r²SCAN+rVV10": [1.33]}, "gap_eV": {"r²SCAN+rVV10": 0.958, "rev-vdW-DF2": 0.753, "optB86b-vdW": 0.77, "HSE06": 1.552}, "valence_and_conduction_edges_against_the_vacuum_above_eV": {"r²SCAN+rVV10": [-6.11, -5.152], "rev-vdW-DF2": [-6.187, -5.435], "optB86b-vdW": [-6.142, -5.372], "HSE06": [-6.483, -4.93]}, "their_places_in_the_common_cell's_folded_zone": {"r²SCAN+rVV10": ["0.47 of the way from Γ to M, with 99% and 1% on the layers from the bottom", "M, with 3% and 97% on the layers from the bottom"], "HSE06": ["0.47 of the way from Γ to M, with 98% and 2% on the layers from the bottom", "M, with 2% and 98% on the layers from the bottom"]}, "alignment": {"r²SCAN+rVV10": "staggered, with the valence edge on the polar layer and the conduction edge on the semiconductor", "rev-vdW-DF2": "staggered, with the valence edge on the polar layer and the conduction edge on the semiconductor", "optB86b-vdW": "staggered, with the valence edge on the polar layer and the conduction edge on the semiconductor", "HSE06": "staggered, with the valence edge on the polar layer and the conduction edge on the semiconductor"}, "semiconductor's_valence_and_conduction_edges_over_the_polar_layer's_eV": {"r²SCAN+rVV10": [-1.026, -1.392], "rev-vdW-DF2": [null, -1.322], "optB86b-vdW": [null, -1.316], "HSE06": [-0.936, -1.393]}, "semiconductor's_edges_against_the_vacuum_below_the_polar_layer_eV": {"r²SCAN+rVV10": [-7.431, -5.446], "rev-vdW-DF2": [null, -5.662], "optB86b-vdW": [null, -5.599], "HSE06": [-7.744, -5.255]}}, "its dipole away from the semiconductor, which lies on its side without the Cu": {"binding_energy_meV_per_A2": {"r²SCAN+rVV10": 14.78}, "spacing_A": {"r²SCAN+rVV10": 3.13, "rev-vdW-DF2": 3.03, "optB86b-vdW": 3.04}, "potential's_step_V": {"r²SCAN+rVV10": -0.338, "rev-vdW-DF2": -0.377, "optB86b-vdW": -0.371, "HSE06-D3(BJ)": -0.32}, "electrons_moved_up_to_the_semiconductor_1e12_per_cm2": {"r²SCAN+rVV10": [2.02]}, "gap_eV": {"r²SCAN+rVV10": 1.281, "rev-vdW-DF2": 1.062, "optB86b-vdW": 1.075, "HSE06": 1.903}, "valence_and_conduction_edges_against_the_vacuum_above_eV": {"r²SCAN+rVV10": [-6.438, -5.157], "rev-vdW-DF2": [-6.497, -5.435], "optB86b-vdW": [-6.446, -5.371], "HSE06": [-6.84, -4.937]}, "their_places_in_the_common_cell's_folded_zone": {"r²SCAN+rVV10": ["0.47 of the way from Γ to M, with 98% and 2% on the layers from the bottom", "M, with 3% and 97% on the layers from the bottom"], "HSE06": ["0.47 of the way from Γ to M, with 97% and 3% on the layers from the bottom", "M, with 2% and 98% on the layers from the bottom"]}, "alignment": {"r²SCAN+rVV10": "staggered, with the valence edge on the polar layer and the conduction edge on the semiconductor", "rev-vdW-DF2": "staggered, with the valence edge on the polar layer and the conduction edge on the semiconductor", "optB86b-vdW": "staggered, with the valence edge on the polar layer and the conduction edge on the semiconductor", "HSE06": "staggered, with the valence edge on the polar layer and the conduction edge on the semiconductor"}, "semiconductor's_valence_and_conduction_edges_over_the_polar_layer's_eV": {"r²SCAN+rVV10": [-0.69, -1.026], "rev-vdW-DF2": [-0.455, -0.971], "optB86b-vdW": [-0.465, -0.969], "HSE06": [-0.585, -1.017]}, "semiconductor's_edges_against_the_vacuum_below_the_polar_layer_eV": {"r²SCAN+rVV10": [-6.79, -4.819], "rev-vdW-DF2": [-6.576, -5.058], "optB86b-vdW": [-6.54, -5.001], "HSE06": [-7.105, -4.617]}}}, "changes_as_the_dipole_turns_towards_the_semiconductor": {"energy_meV_per_A2": {"r²SCAN+rVV10": -1.55, "rev-vdW-DF2": -1.18, "optB86b-vdW": -1.17, "HSE06-D3(BJ)": -2.87}, "methods_agree_on_the_lower_polarity": "yes", "potential's_step_V": {"r²SCAN+rVV10": 0.632, "rev-vdW-DF2": 0.605, "optB86b-vdW": 0.599, "HSE06-D3(BJ)": 0.645}, "mean_electrostatic_potential_at_the_semiconductor's_atoms_over_the_polar_layer's_V": {"r²SCAN+rVV10": 0.358, "rev-vdW-DF2": 0.346, "optB86b-vdW": 0.339, "HSE06": 0.368}, "semiconductor's_valence_edge_over_the_polar_layer's_eV": {"r²SCAN+rVV10": -0.336, "HSE06": -0.352, "methods_agree_on_the_sign": "yes"}, "semiconductor's_conduction_edge_over_the_polar_layer's_eV": {"r²SCAN+rVV10": -0.366, "rev-vdW-DF2": -0.351, "optB86b-vdW": -0.346, "HSE06": -0.377, "methods_agree_on_the_sign": "yes"}}, "r²SCAN+rVV10_structure_with_the_dipole_towards_the_semiconductor": {"cell_A": [[5.4828, -3.1655, 0.0], [5.4828, 3.1655, 0.0], [0.0, 0.0, 24.0]], "fractional_positions": {"Cu": "0.0000 0.0000 0.4348", "Bi": "0.3333 0.3333 0.3626", "P": "0.6667 0.6667 0.4191; 0.6667 0.6667 0.3254", "S": "0.6591 0.9799 0.4453; 0.3438 0.9547 0.3024; 0.3610 0.6591 0.4453; 0.7015 0.3438 0.3024; 0.9799 0.3610 0.4453; 0.9547 0.7015 0.3024; 0.0000 0.0000 0.5746; 0.6671 0.0001 0.6972; 0.3333 0.3333 0.5748; 0.0001 0.3328 0.6972; 0.6667 0.6667 0.5752; 0.3328 0.6671 0.6972", "Sn": "0.3335 0.0004 0.6361; 0.6662 0.3335 0.6361; 0.0004 0.6662 0.6361"}}, "run_times": ["r²SCAN+rVV10 relaxation in VASP, 2 runs (3 atoms): 62 to 108 s each on 8 vCPUs (AMD EPYC).", "r²SCAN+rVV10 relaxation in VASP, 3 runs (10 atoms): 746 to 1,774 s each on 16 vCPUs (AMD EPYC).", "rev-vdW-DF2 relaxation in VASP (3 atoms): 92 s on 8 vCPUs (AMD EPYC).", "rev-vdW-DF2 relaxation in VASP, 16 runs (10 to 19 atoms): 393 to 1,740 s each on 16 vCPUs (AMD EPYC, Intel Xeon).", "r²SCAN+rVV10 relaxation in VASP, 2 runs (19 atoms): 766 to 1,526 s each on 32 vCPUs (AMD EPYC).", "r²SCAN+rVV10 single point and bands in VASP, 2 runs (19 atoms): 608 to 670 s each on 32 vCPUs (AMD EPYC).", "r²SCAN+rVV10 single points in VASP (9 atoms): 763 s on 16 vCPUs (AMD EPYC).", "rev-vdW-DF2 single point and bands in VASP, 2 runs (19 atoms): 603 to 968 s each on 32 vCPUs (AMD EPYC).", "rev-vdW-DF2 single point and bands with spin–orbit coupling in VASP, 2 runs (19 atoms): 1,778 to 3,768 s each on 32 vCPUs (AMD EPYC, Intel Xeon).", "rev-vdW-DF2 single points in VASP (9 atoms): 497 s on 8 vCPUs (Intel Xeon).", "optB86b-vdW relaxation in VASP (3 atoms): 85 s on 8 vCPUs (Intel Xeon).", "optB86b-vdW relaxation in VASP, 4 runs (10 to 19 atoms): 558 to 1,230 s each on 16 vCPUs (AMD EPYC).", "optB86b-vdW single point and bands in VASP, 2 runs (19 atoms): 1,152 to 1,180 s each on 32 vCPUs (AMD EPYC, Intel Xeon).", "optB86b-vdW single points in VASP (9 atoms): 503 s on 8 vCPUs (Intel Xeon).", "r²SCAN+rVV10 single points with spin in VASP, 2 runs (19 atoms): 983 to 1,043 s each on 32 vCPUs (AMD EPYC, Intel Xeon).", "r²SCAN+rVV10 single points of the layers, together and alone, in VASP, 2 runs (19 atoms): 677 to 902 s each on 32 vCPUs (Intel Xeon).", "HSE06-D3(BJ) single point in VASP, 2 runs (19 atoms): 551 to 959 s each on 32 vCPUs (AMD EPYC, Intel Xeon)."]}